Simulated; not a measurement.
{"formula": "Ba2CaPaO6", "space_group": "P2_1/c", "property": "magnetic ground state among collinear orders", "method": {"name": "r²SCAN", "program": "dft", "known_error": "On oxides and halides that come out as metals without a U in our tests, it told rightly whether a magnet has a net moment or is an antiferromagnet in 25 of 44, and gave moments to 32 of 38 that have no magnetic order. Its competing phases and elements may have used any of our builds. Put on one zero, their energies agreed within 0.13 meV per atom in nine of ten, but about one magnetic run in fifty ended in another state."}, "notes": ["The moments are spins alone, and a site's is that within a sphere whose radius is about 0.4 of its atom's shortest bond.", "A label such as O1 counts that element's sites, in the structure's order.", "The values with spin–orbit coupling rest on a further run, with no atom moved and the spins started along c. All the others leave it out.", "Few compounds of Pa have been made, so a missing competing phase is likelier than usual.", "Without a U, r²SCAN can turn an insulating oxide or halide with moments into a metal.", "r²SCAN can give a metal moments that are too large, or that the real one lacks, and can choose the wrong order."], "caution": "Some of these results are doubtful; see the notes after them.", "values": {"magnetic_order": "ferromagnetic", "kind_of_order_is_decided_in_this_method": false, "net_moment_μB_per_formula_unit": 1.0, "magnetisation_T": 0.069, "site_moments_μB": {"Pa": 0.06, "O1": 0.15, "O2": 0.15, "O3": 0.15}, "spin_polarisation_at_fermi_level_percent": -99, "whole_band_gap_of_the_insulating_spin_eV": 4.06, "with_spin_orbit": {"sizes_of_spin_moments_μB": {"O": 0.07}, "net_spin_moment_μB_per_formula_unit": 0.45}, "without_it_on_the_same_k_points": {"sizes_of_spin_moments_μB": {"O": 0.15}, "net_spin_moment_μB_per_formula_unit": 1.0}, "list_of_orders": [{"order": "parallel spins", "energy_meV_per_magnetic_atom": 0}, {"order": "no moments", "energy_meV_per_magnetic_atom": 8.7}]}, "structure": {"cell": {"a": 6.247, "b": 6.126, "c": 10.797, "beta": 125.68}, "sites": [["Ba", "4e", 0.2553, 0.0142, 0.7472], ["Ca", "2a", 0, 0, 0], ["Pa", "2d", 0.5, 0, 0.5], ["O", "4e", 0.1823, 0.0112, 0.2608], ["O", "4e", 0.2887, 0.7235, 0.0443], ["O", "4e", 0.323, 0.2452, 0.0477]], "relaxed_in": "r²SCAN", "starting_structure": "a guess, made by putting other elements into another crystal's structure, and relaxing or resizing it with learned potentials"}, "ground_state": {"method": "r²SCAN", "program": "dft", "energy_above_hull_meV_per_atom": 49}, "notes_on_the_results": {"notes": ["By their coarse meshes of k-points, the list's energies can be several meV off.", "The polarisation is averaged over about 0.1 eV, and is negative since it favours the minority spin.", "The magnetic order is undecided, since a rougher run with opposed spins, which are slight within the atomic spheres, ended near or below parallel spins and wasn't followed up. The values are for the lowest of the other states.", "No state is clearly lower than this one, of those found from 53 collinear starts. The list's distances and energies, per O, are from rougher runs with fewer k-points, on the structure relaxed from parallel spins. With the two compared states relaxed and with the full k-points, the best other state lies 8.1 meV per O higher. One rougher run, whose opposed spins are slight within the atomic spheres, ended 2.5 meV per O above parallel spins, and isn't counted among the other states. So parallel spins may lead by less or not at all.", "It is a half-metal, with its gap in the majority spin.", "Spin–orbit coupling takes the ground state's density of states at the Fermi level from 0.45 to 0.62 per eV per atom. So large a change may come from a sharp peak, and is then unreliable."]}}